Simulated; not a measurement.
{"formula": "Th2Au3Zn", "space_group": "Imm2", "property": "plasma frequency and Fermi velocity", "method": {"name": "r²SCAN", "program": "The DFT code and BoltzTraP2 26.3.1", "known_error": "In our tests on 28 metals, its plasma frequencies missed the measured ones by 13% in the median and were mostly too high, most of all in the magnets Fe and FeSn, at 1.7 and 2.6 times the measured."}, "notes": ["BoltzTraP2 interpolated the bands from 1224 irreducible k-points. The sums over the Fermi surface are at 300 K, without spin–orbit coupling. The plasma frequency is Drude's, unscreened. All electrons are taken to have one mean free path λ, which isn't calculated. Correlations that make electrons heavier are left out."], "values": {"plasma_frequency_eV": 3.88, "rms_fermi_velocity_1e5_m_per_s": 4.8, "resistivity_times_mean_free_path_1e-16_ohm_m2": 16.5, "lowest_plasma_frequency_eV": 3.2, "highest_plasma_frequency_eV": 4.75, "resistivity_times_mean_free_path_along_best_axis_1e-16_ohm_m2": 11.1, "resistivity_times_mean_free_path_along_worst_axis_1e-16_ohm_m2": 23.7}, "structure": {"cell": {"a": 4.693, "b": 6.976, "c": 8.178}, "sites": [["Th", "4d", 0, 0.255, 0], ["Au", "2a", 0, 0, 0.317], ["Au", "2a", 0, 0, 0.6627], ["Au", "2b", 0, 0.5, 0.3514], ["Zn", "2b", 0, 0.5, 0.6699]], "relaxed_in": "r²SCAN", "starting_structure": "a guess, made by putting other elements into another crystal's structure, and relaxing or resizing it with learned potentials"}, "ground_state": {"method": "r²SCAN", "program": "dft", "energy_above_hull_meV_per_atom": 0, "magnetic_order": "none"}, "notes_on_the_results": {"notes": ["The plasma frequency is 4.75 eV along b, 3.54 along a and 3.20 along c, with a root mean square of 3.88. On their own k-mesh, these sums have 0.56 states per eV and atom at the Fermi level.", "The resistivity times λ is 11.1 × 10⁻¹⁶ Ω m² along b, 20.3 along a and 23.7 along c, with a harmonic mean of 16.5.", "The remaining notes are on the crystal's structure and ground state.", "The crystal's relaxation began in space group Cm with 6 atoms in the primitive cell, and ended within 0.03 Å of the higher symmetry of space group Imm2."]}, "run_times": {"this_property": ["r²SCAN single point with band energies (6 atoms, 360 k-points, bands at 157 k-points): 37 s on 4 vCPUs (Intel Xeon).", "r²SCAN single point with band energies, 4 runs (6 atoms, 360 k-points): from 11 s to 44 s (both of those: bands at 320 k-points) on 16 vCPUs, summing to 2.1 min.", "BoltzTraP2, band interpolation and Boltzmann transport, 3 runs (6 atoms, 5 bands): from 4 s (157 irreducible k-points) to 10 s (1,224 irreducible k-points) on 4 vCPUs (AMD EPYC), summing to 21 s.", "Together these used 37 vCPU-minutes."]}}